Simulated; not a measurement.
{"property": "how strain changes a point defect's energies", "host": "polar Hf0.5Zr0.5O2 with its cations ordered", "formula": "HfZrO4", "defect": "La on a site of Hf paired with La on a site of Zr", "symbol": "La_Hf–La_Zr", "method": "Plane-wave PAW DFT, in a supercell of 144 sites with one k-point away from Γ, Gaussian smearing of 0.01 eV and no symmetry, at 0 K and without vibrations, dispersion or spin–orbit coupling. Each charge starts from its own lowest site, structure and spin, which a search of many sites, rebonded shapes and random moves had found in r²SCAN and HSE06, without strain and with an older build. HSE06 relaxed the atoms to 0.005 eV/Å without strain, and to 0.01 at each strain of the series. DD-r²SCAN and r²SCAN each moved the atoms again, without strain. Each method has its own lattice and elastic constants, and its cutoff's middle is 510 eV in HSE06, 570 eV in DD-r²SCAN and 570 eV in r²SCAN. DD-r²SCAN is a dielectric-dependent global hybrid on r²SCAN, whose 20.5% of exact exchange is the inverse of r²SCAN's optical permittivity. Each relaxed cell was searched for lower electronic states. A strained one starts from the unstrained structure and magnetic order, so another form may come lower under strain. Dipoles come from the stress less the perfect supercell's, averaged over the defect's own symmetry. Charged formation energies have Kumagai and Oba's correction, with r²SCAN's static permittivity and its slope in the strain. Their dipoles take the band edge's own slope, in place of the program's estimated offset.", "known_error": "Against measurements, and as a share of their mean size, HSE06 missed the volumes of 12 dopants in Si, Ge, GaAs and diamond by 20% on average, the pressure shifts of 16 levels in Si, Ge, GaAs and InP by 19%, and the traceless dipoles of 6 defects in Si and diamond by 26%, with every clear sign right. Most of those levels' shifts are largely the band's own. No other host was checked, and so no oxide or nitride.", "definitions": "Strain and stress are positive in tension. The conventional cell's a lies along x and its b in the plane of x and y, and tensors are listed as xx, yy, zz, yz, xz and xy. The elastic dipole is minus the formation energy's slope in the strain, with the atoms' chemical potentials fixed. The relaxation volume is that energy's slope in the pressure, where 1 Å³ is 6.24 meV/GPa. It's the crystal's change of volume at a fixed number of sites. An atom's listed neighbours are only its nearest, and may leave out bonds that are over about a tenth longer. A charged defect's values depend on where its electrons go, and have the Fermi level tied to the valence band's top unless they name the conduction band. Where a strain splits either edge, dipoles and slopes take its mean, while the series takes the highest valence state and the lowest conduction one. Under biaxial strain the crystal is a film on the named plane with a free face, and under uniaxial stress a bar along the named direction with free sides, both by linear elasticity. The values hold only for the printed form and its copies under the host's symmetry. Any form on an unlike site or along an unlike bond wasn't strained, though it can lie close in energy and have slopes of the other sign.", "notes": ["At the charge -2: In the search this pair lay above its separated parts at every Fermi level, so it isn't bound, and would last only while they can't move.", "By the search it can also take the charge +1 and +2, at which it wasn't strained."], "host_crystal": {"space_group": "Pc", "a_b_c_Å": {"HSE06": [5.256, 5.046, 5.072], "DD-r²SCAN": [5.242, 5.034, 5.059], "r²SCAN": [5.265, 5.051, 5.078]}, "β_in_HSE06_degrees": 90.2, "volume_per_atom_Å3": {"HSE06": 11.21, "DD-r²SCAN": 11.13, "r²SCAN": 11.25}, "bulk_modulus_GPa": {"HSE06": 215, "DD-r²SCAN": 227, "r²SCAN": 214}, "elastic_constants_in_HSE06_GPa": {"C11": 370, "C12": 141, "C13": 105, "C22": 415, "C23": 132, "C25": 3, "C33": 406, "C35": 3, "C44": 95, "C46": -2, "C55": 88, "C66": 130}, "band_gap_eV": {"HSE06": 5.63, "DD-r²SCAN": 6.36, "r²SCAN": 4.47}, "gap_under_pressure_meV_per_GPa": {"HSE06": 10.9, "DD-r²SCAN": 13.5, "r²SCAN": 13.0}, "dipole_to_add_per_unit_charge_for_the_conduction_band_in_HSE06_eV": [-0.3, 3.6, 4.3, 0.0, 0.6, 0.0]}, "states": [{"charge": 0, "net_spin_μB": 0, "structure_in_HSE06": {"point_group_within_0.1_Å": "1", "in_words": "One La has 1 O at 2.22 Å, 6 O at 2.38 to 2.44 Å and 1 O at 2.91 Å, and lies 0.15 Å from a site of Zr, which in the perfect crystal has 7 neighbours at a mean 2.16 Å. One La has 6 O at 2.20 to 2.45 Å and 1 O at 2.96 Å, and lies 0.15 Å from a site of Hf, which in the perfect crystal has 7 neighbours at a mean 2.15 Å. One O lies between the sites, with 1 O at 1.46 Å, 1 Hf at 2.05 Å and 1 Zr at 2.22 Å. A site of O, which in the perfect crystal has 3 neighbours at a mean 2.11 Å, is empty, with 1 La at 2.21 Å, 1 Hf at 2.33 Å and 1 Zr at 2.34 Å from its middle. The host's other largest moves are O by 0.41 Å, Hf by 0.33 Å, O by 0.32 Å and O by 0.31 Å.", "nearest_atoms_Å": ["La -1.23 -2.38 -1.48", "La -1.14 0.12 1.03", "O 1.66 1.22 0.14", "O 3.07 1.56 0.23", "Hf 1.59 3.02 1.13", "O -1.94 1.97 0.17", "O -0.41 -4.22 -2.41", "Zr 1.44 -0.01 -1.70", "O 0.37 -1.12 -0.26", "O -2.53 -1.07 2.36", "O -0.39 1.13 3.00", "O -1.98 -3.33 0.57", "O -2.83 -1.02 -0.26", "O -3.21 -3.41 -2.40", "O 0.34 -1.22 -2.94", "O 0.27 -1.39 2.35", "O -2.50 -0.86 -2.90", "O 0.63 -3.90 0.17", "O -3.05 1.66 2.69"]}, "Bader_charges_and_volumes_in_HSE06": "La +2.19 e and 16.1 Å³; La +2.17 e and 16.9 Å³; O -0.73 e and 11.0 Å³; the perfect host's Hf +2.78 e and 9.7 Å³; the perfect host's O -1.38 e and 11.9 Å³; the perfect host's Zr +2.74 e and 9.8 Å³", "elastic_dipole_eV": {"HSE06": [32.8, 43.2, 43.3, 2.5, -3.4, -4.2], "DD-r²SCAN": [34.8, 44.7, 44.1, 2.6, -3.5, -4.9], "r²SCAN": [32.7, 42.5, 42.5, 2.4, -3.4, -4.8]}, "relaxation_volume_Å3": {"HSE06": 29.3, "DD-r²SCAN": 29.0, "r²SCAN": 29.2}, "slopes_of_the_formation_energy": {"meV_per_%_of_biaxial_strain": {"(0 0 1)": {"HSE06": -508, "DD-r²SCAN": -530, "r²SCAN": -497}}, "meV_per_%_of_strain_under_uniaxial_stress": {"[1 0 0]": {"HSE06": -132, "DD-r²SCAN": -136, "r²SCAN": -125}}}}, {"charge": -2, "net_spin_μB": 0, "structure_in_HSE06": {"point_group_within_0.1_Å": "1", "in_words": "One La has 7 O at 2.26 to 2.45 Å and 1 O at 2.92 Å, and lies 0.15 Å from a site of Zr, which in the perfect crystal has 7 neighbours at a mean 2.16 Å. One La has 7 O at 2.24 to 2.48 Å and 1 O at 2.76 Å, and lies 0.17 Å from a site of Hf, which in the perfect crystal has 7 neighbours at a mean 2.15 Å. The host's other largest moves are O by 0.46 Å, O by 0.38 Å, O by 0.34 Å and O by 0.31 Å.", "nearest_atoms_Å": ["La 1.39 0.01 -1.27", "La -1.39 -0.01 1.27", "O 0.43 1.71 -2.35", "O -0.33 1.64 0.14", "O 0.10 -1.38 0.00", "O 0.01 -1.24 2.62", "O 3.35 0.98 -2.15", "O -3.35 0.97 0.39", "O 2.11 0.93 0.80", "O -2.12 0.93 3.33", "O 2.63 -1.59 -2.64", "O -0.23 -1.24 -2.64", "O -2.79 -1.53 2.58", "O -2.65 -1.58 -0.11", "O 2.83 -1.53 0.04", "O 0.47 1.50 2.95"]}, "Bader_charges_and_volumes_in_HSE06": "La +2.18 e and 16.0 Å³; La +2.18 e and 15.9 Å³", "elastic_dipole_eV": {"HSE06": [31.0, 44.2, 44.3, -7.1, -1.2, 0.5], "DD-r²SCAN": [33.5, 46.2, 46.5, -7.4, -1.4, 0.5], "r²SCAN": [31.5, 43.7, 44.6, -7.0, -1.4, 0.5]}, "relaxation_volume_Å3": {"HSE06": 29.2, "DD-r²SCAN": 29.5, "r²SCAN": 29.6}, "relaxation_volume_with_the_Fermi_level_at_the_conduction_band_Å3": {"HSE06": 25.7, "DD-r²SCAN": 25.2, "r²SCAN": 25.4}, "slopes_of_the_formation_energy": {"meV_per_%_of_biaxial_strain": {"(0 0 1)": {"HSE06": -494, "DD-r²SCAN": -517, "r²SCAN": -484}}, "meV_per_%_of_strain_under_uniaxial_stress": {"[1 0 0]": {"HSE06": -110, "DD-r²SCAN": -114, "r²SCAN": -107}}}}], "levels": [{"transition": "(0/-2)", "notes": ["These charges' lowest forms are different centres, on unlike sites, along unlike axes or with their parts exchanged. So this level and its shifts hold only if the defect can move from one to the other."], "above_the_valence_band_eV": {"HSE06": 1.17, "DD-r²SCAN": 1.44, "r²SCAN": 0.35}, "growth_of_its_distance_from_the_valence_band_meV_per_GPa": {"HSE06": 0, "DD-r²SCAN": 2, "r²SCAN": 1}, "growth_of_its_distance_from_the_conduction_band_meV_per_GPa": {"HSE06": 11, "DD-r²SCAN": 12, "r²SCAN": 12}}], "agreement_of_the_methods": "Each of the defect's volumes and slopes has 3 methods. Of the 8 that aren't close to zero, they agree on every sign, and their range is a median 6% of the largest size.", "series_in_HSE06": {"hydrostatic_pressure": {"volume_change_%": [-1.5, 0.0, 1.5], "pressure_GPa": [3.38, 0.0, -3.06], "band_gap_eV": [5.668, 5.627, 5.598], "charge_0": {"change_in_formation_energy_meV": [597, 0, -582], "mean_distance_from_La_to_its_7_nearest_O_Å": [2.373, 2.385, 2.398], "mean_distance_from_La_to_its_6_nearest_O_Å": [2.321, 2.332, 2.343]}, "charge_-2": {"change_in_formation_energy_meV": [608, 0, -577], "mean_distance_from_La_to_its_7_nearest_O_Å": [2.362, 2.373, 2.386]}, "(0/-2)_between_different_centres_above_the_valence_band_eV": [1.176, 1.17, 1.173]}, "biaxial_strain_on_(0 0 1)": {"strain_%": [-2.0, -1.0, 0.0, 1.0, 2.0], "stress_GPa": [-10.21, -4.89, 0.0, 4.36, 8.01], "volume_change_per_unit_strain": 1.42, "band_gap_eV": [5.648, 5.638, 5.627, 5.625, 5.643], "rise_of_the_valence_top_beyond_its_mean_slope_meV": [0, -1, 0, -4, -19], "charge_0": {"change_in_formation_energy_meV": [1012, 510, 0, -499, -964], "mean_distance_from_La_to_its_7_nearest_O_Å": [2.364, 2.374, 2.385, 2.398, 2.411], "mean_distance_from_La_to_its_6_nearest_O_Å": [2.314, 2.322, 2.332, 2.343, 2.355]}, "charge_-2": {"change_in_formation_energy_meV": [970, 496, 0, -487, -943], "mean_distance_from_La_to_its_7_nearest_O_Å": [2.36, 2.366, 2.373, 2.382, 2.393]}, "(0/-2)_between_different_centres_above_the_valence_band_eV": [1.149, 1.163, 1.17, 1.176, 1.181]}, "uniaxial_stress_along_[1 0 0]": {"strain_%": [-1.0, 0.0, 1.0], "stress_GPa": [-3.24, 0.0, 2.98], "volume_change_per_unit_strain": 0.55, "band_gap_eV": [5.607, 5.627, 5.648], "charge_0": {"change_in_formation_energy_meV": [132, 0, -130], "mean_distance_from_La_to_its_7_nearest_O_Å": [2.379, 2.385, 2.391], "mean_distance_from_La_to_its_6_nearest_O_Å": [2.328, 2.332, 2.336]}, "charge_-2": {"change_in_formation_energy_meV": [112, 0, -109], "mean_distance_from_La_to_its_7_nearest_O_Å": [2.369, 2.373, 2.378]}, "(0/-2)_between_different_centres_above_the_valence_band_eV": [1.161, 1.17, 1.181]}}, "run_times": ["HSE06 relaxation and search for lower states of the perfect supercell, in the DFT code (144 atoms): 38 s on one H100.", "HSE06 relaxation and search for lower states, in the DFT code, 2 runs (144 atoms): 46 to 47 s each on one H100.", "HSE06 relaxations and searches for lower states under strain of the perfect supercell, in the DFT code, 2 runs (144 atoms): 71 to 140 s each on one H200.", "HSE06 relaxations and searches for lower states under strain of the perfect supercell, in the DFT code (144 atoms): 72 s on one H100.", "HSE06 relaxations and searches for lower states under strain, in the DFT code, 2 runs (144 atoms): 256 to 388 s each on one H100.", "DD-r²SCAN relaxation and search for lower states of the perfect supercell, in the DFT code (144 atoms): 51 s on one H100.", "DD-r²SCAN relaxation and search for lower states, in the DFT code, 2 runs (144 atoms): 49 to 52 s each on one H100.", "r²SCAN relaxation and search for lower states of the perfect supercell, in the DFT code (144 atoms): 185 s on 8 vCPUs (AMD EPYC).", "r²SCAN relaxation and search for lower states, in the DFT code, 2 runs (144 atoms): 327 to 395 s each on 8 vCPUs (AMD EPYC 9755)."]}